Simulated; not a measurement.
{"material": "R3m RbIO₃(11-20) on Pna2₁ CdP₂(100)", "family": "junctions of semiconductors and insulators", "design": {"substrate": "CdP2", "film": "RbIO3", "fit": 1}, "method": "One abrupt interface between two stoichiometric slabs in vacuum, at 0 K, with the film strained to the substrate. Indices are on the axes of each space group's standard setting. Each crystal was relaxed beforehand in r²SCAN+rVV10 in VASP. The learned potential PET-MAD ranked its faces and endings, and with D3 chose the arrangement, and but for magnetic metals and some other magnets set the film's thinning and inner displacements and each slab's far face, which DFT holds as they are. r²SCAN+rVV10 in our DFT code (PAW, 480 eV, dipole correction) relaxed up to 6 Å on each side of the interface, and the same atoms of each slab alone, for up to three pairs of endings. The values are those of the pair with the highest work of separation less the cost of its two cuts, which is the potential's less what the bare slabs gain in DFT. Band edges are those of the unstrained bulk crystals in HSE06, plus any spin–orbit shift from r²SCAN in VASP, lined up by the atoms' potentials in each slab's middle, and followed to the interface along any field there.", "check_against_measurements": {"summary": "The valence offsets were compared with published measurements on 103 pairs, whatever face was measured, and the conduction offsets on 40, many of them derived from measured gaps. They were 0.91 and 0.93 eV off (root mean square). Half of the valence offsets were within 0.38 eV, but 19 missed by over 1 eV, and the worst by 3.9 eV. Sorted afterwards, those with a face that is said to be made neutral by a partly filled plane, or with a warning of a field, did no better than predicting no change, and those with a gap of over 6 eV were about 1.2 eV off. The work and the dipole are unchecked. About a fifth of the library was added after this comparison: most of its magnets, ordered alloys and semimetals, every crystal of over 24 atoms, and those with Pr, Nd or a noble gas.", "properties": {"valence offset": {"bar": "missed, with a mean error in a change of 0.92 eV, against a bar of 0.35 and 1.76 for predicting no change", "least_change_taken_as_resolved": "0.95 eV"}, "conduction offset": {"bar": "missed, with a mean error in a change of 0.70 eV, against a bar of 0.35 and 1.42 for predicting no change", "least_change_taken_as_resolved": "0.95 eV"}}}, "warnings": ["Nothing tests how far the two crystals would react in time, or whether this interface could be grown. Other faces, endings or oxygen contents can give very different values."], "caution": "Some of these results are doubtful; see the notes after them.", "substrate": {"formula": "CdP2", "space_group": "Pna2_1", "lattice_lengths_A": [9.919, 5.402, 5.17], "face": "(100)", "cells_in_the_ending": 1, "outer_planes_before_relaxing": "Cd, P at 0.3 Å, P₂ at 1.5 Å, P at 2.7 Å", "on_the_relaxed_bare_face": "each element's outermost atom lies at a depth of 0.0 Å for P and 0.3 Å for Cd", "hse06_gap_eV": 2.12, "r2scan_rvv10_gap_without_spin_orbit_coupling_eV": 1.6, "spin_orbit_coupling_included": true, "bare_ionisation_energy_eV": 5.06, "bare_electron_affinity_eV": 2.95}, "film": {"formula": "RbIO3", "space_group": "R3m", "lattice_lengths_A": [6.315, 6.315, 7.751], "face": "(11-20)", "cells_in_the_ending": 1, "outer_planes_before_relaxing": "O, RbIO at 1.4 Å, O at 2.8 Å", "on_the_relaxed_bare_face": "each element's outermost atom lies at a depth of 0.0 Å for O, 1.1 Å for I and 1.2 Å for Rb", "note": "The lattice lengths are the unstrained crystal's, and the bare levels the strained film's.", "hse06_gap_eV": 3.59, "r2scan_rvv10_gap_without_spin_orbit_coupling_eV": 3.05, "spin_orbit_coupling_included": true, "bare_ionisation_energy_eV": 6.7, "bare_electron_affinity_eV": 3.11}, "fit": "5 cells of RbIO₃(11-20) on 5 of CdP₂(100), with [2-201] along [01-1], in 139.7 Å² and 270 atoms; the film is strained by +2.5% and −3.5% in the plane and +0.8% along its normal", "values": {"valence_offset_eV": -2.28, "conduction_offset_eV": -0.81, "work_of_separation_J_per_m2": 0.36, "shortest_distance_across_A": 2.37, "interface_dipole_eV": -0.65, "alignment": "staggered (type II), with the lower conduction edge in RbIO₃ and the higher valence edge in CdP₂"}, "standard_errors": {}, "definitions": {"valence_offset_eV": "The film's valence edge less the substrate's.", "conduction_offset_eV": "The film's conduction edge less the substrate's.", "work_of_separation_J_per_m2": "The energy to part the interface into two relaxed slabs, with the film still strained.", "shortest_distance_across_A": "The shortest distance between an atom of the substrate and one of the film.", "interface_dipole_eV": "How far joining raises the film's levels against the substrate's, from where a common vacuum level puts them."}, "search": ["the learned potential PET-MAD, with D3's dispersion, relaxed 32 placings, and has a work of separation of 0.51 J/m² for this one", "CdP₂ ends, before relaxing and in one cell of its face, in Cd, P at 0.3 Å, P₂ at 1.5 Å, P at 2.7 Å", "RbIO₃ ends, before relaxing and in one cell of its face, in O, RbIO at 1.4 Å, O at 2.8 Å"], "other_endings": [], "bonding": "shortest distance across 2.37 Å (O–Cd, the film's atom first); contacts within 1.17 times their covalent radii and 0.7 Å of both atoms' shortest: O–Cd 2.1 per nm² at 2.37–2.41 Å, Rb–P 2.1 per nm² at 3.40–3.77 Å", "structure": {"cell_A": [[5.17, 5.402, 0.0], [-15.51, 10.805, 0.0], [0.0, 0.0, 51.2]], "symbols": "Cd P P P P Cd Cd P P P P Cd Cd P P P P Cd Cd P P P P Cd Cd P P P P Cd Cd P P P P Cd Cd P P P P Cd Cd P P P P Cd Cd P P P P Cd Cd P P P P Cd Cd P P P P Cd Cd P P P P Cd Cd P P P P Cd Cd P P P P Cd Cd P P P P Cd Cd P P P P Cd Cd P P P P Cd Cd P P P P Cd Cd P P P P Cd Cd P P P P Cd O Rb I O O O Rb I O O O Rb I O O O Rb I O O O Rb I O O O Rb I O O O Rb I O O O Rb I O O O Rb I O O O Rb I O O O Rb I O O O Rb I O O O Rb I O O O Rb I O O O Rb I O O O Rb I O O O Rb I O O O Rb I O O O Rb I O O O Rb I O O O Rb I O O O Rb I O O O Rb I O O O Rb I O O O Rb I O O O Rb I O O O Rb I O O O Rb I O O O Rb I O O O Rb I O O", "substrate_atoms": 120, "positions_from_the_learned_potential_A": [[-7.55, 11.45, 6.99], [-10.99, 7.9, 6.7], [-12.1, 9.24, 8.0], [-9.63, 12.3, 8.15], [-8.55, 13.82, 9.25], [-10.33, 15.65, 9.59], [-7.75, 12.96, 11.49], [-5.96, 11.12, 11.82], [-12.15, 9.58, 12.95], [-9.57, 12.03, 13.07], [-13.72, 10.49, 14.19], [-10.34, 14.05, 14.53], [-7.75, 11.35, 16.45], [-11.13, 7.79, 16.78], [-12.15, 9.33, 17.91], [-9.57, 12.28, 18.03], [-8.55, 13.82, 19.15], [-10.34, 15.67, 19.49], [-7.77, 12.85, 21.36], [-6.04, 10.98, 21.76], [-12.28, 9.66, 22.57], [-9.58, 11.93, 22.96], [-13.55, 10.64, 24.06], [-10.17, 14.15, 24.03], [-2.38, 6.05, 6.99], [-0.65, 7.9, 6.7], [-1.76, 9.24, 8.0], [-4.46, 6.9, 8.15], [-3.38, 8.42, 9.25], [-5.16, 10.25, 9.59], [-2.58, 7.56, 11.49], [-0.79, 5.72, 11.82], [-1.81, 9.58, 12.95], [-4.4, 6.63, 13.07], [-3.38, 10.49, 14.19], [-5.17, 8.64, 14.53], [-2.58, 5.94, 16.45], [-0.79, 7.79, 16.78], [-1.81, 9.33, 17.91], [-4.4, 6.88, 18.03], [-3.38, 8.42, 19.15], [-5.17, 10.26, 19.49], [-2.55, 7.55, 21.41], [-0.73, 5.76, 21.74], [-1.84, 9.52, 22.96], [-4.35, 6.58, 22.95], [-3.38, 10.43, 24.27], [-5.29, 8.58, 24.36], [-7.55, 6.05, 6.99], [-5.82, 7.9, 6.7], [-6.93, 9.24, 8.0], [-9.63, 6.9, 8.15], [-8.55, 8.42, 9.25], [-10.33, 10.25, 9.59], [-7.75, 7.56, 11.49], [-5.96, 5.72, 11.82], [-6.98, 9.58, 12.95], [-4.4, 12.03, 13.07], [-8.55, 10.49, 14.19], [-10.34, 8.64, 14.53], [-7.75, 5.94, 16.45], [-5.96, 7.79, 16.78], [-6.98, 9.33, 17.91], [-9.57, 6.88, 18.03], [-8.55, 8.42, 19.15], [-10.34, 10.26, 19.49], [-7.82, 7.43, 21.42], [-5.99, 5.64, 21.77], [-7.15, 9.47, 22.85], [-4.45, 11.85, 23.04], [-8.65, 10.42, 24.17], [-10.51, 8.62, 24.06], [-12.72, 11.45, 6.99], [-10.99, 13.3, 6.7], [3.41, 3.84, 8.0], [0.71, 1.5, 8.15], [1.79, 3.02, 9.25], [0.01, 4.85, 9.59], [-12.92, 12.96, 11.49], [-11.13, 11.12, 11.82], [3.36, 4.18, 12.95], [0.77, 1.23, 13.07], [1.79, 5.08, 14.19], [0.0, 3.24, 14.53], [-12.92, 11.35, 16.45], [-11.13, 13.19, 16.78], [3.36, 3.93, 17.91], [0.77, 1.48, 18.03], [1.79, 3.02, 19.15], [0.0, 4.86, 19.49], [-12.89, 13.1, 21.41], [-11.17, 11.22, 21.61], [3.39, 4.35, 22.77], [0.83, 1.3, 22.96], [2.04, 5.41, 24.14], [0.39, 3.47, 24.28], [2.79, 6.05, 6.99], [-0.65, 2.5, 6.7], [-1.76, 3.84, 8.0], [0.71, 6.9, 8.15], [-3.38, 3.02, 9.25], [-5.16, 4.85, 9.59], [-2.58, 2.16, 11.49], [4.38, 5.72, 11.82], [-1.81, 4.18, 12.95], [0.77, 6.63, 13.07], [-3.38, 5.08, 14.19], [0.0, 8.64, 14.53], [2.59, 5.94, 16.45], [-0.79, 2.38, 16.78], [-1.81, 3.93, 17.91], [0.77, 6.88, 18.03], [-3.38, 3.02, 19.15], [-5.17, 4.86, 19.49], [-2.5, 2.33, 21.43], [4.44, 5.88, 21.65], [-1.72, 4.25, 22.98], [0.86, 6.74, 22.92], [-3.23, 5.27, 24.26], [0.14, 8.77, 24.46], [-3.16, 10.87, 44.5], [-7.41, 7.91, 43.27], [-4.58, 10.53, 43.42], [-3.51, 4.38, 43.33], [-3.83, 10.95, 41.81], [-5.79, 6.06, 41.64], [-5.46, 12.79, 40.18], [-6.85, 5.68, 40.2], [-1.56, 9.25, 40.23], [-5.67, 6.0, 38.83], [-3.6, 10.85, 38.35], [-7.57, 8.0, 37.0], [-4.81, 10.68, 37.0], [-3.93, 4.54, 37.0], [-3.6, 10.86, 35.65], [-5.66, 5.99, 35.17], [-10.68, 7.46, 33.82], [-6.88, 5.82, 33.82], [-1.86, 9.4, 33.82], [-5.67, 6.0, 32.47], [-3.6, 10.85, 31.99], [-7.5, 7.91, 30.66], [-4.75, 10.52, 30.62], [-3.64, 4.4, 30.58], [-3.59, 10.84, 29.23], [-5.76, 6.15, 28.59], [-10.32, 7.24, 27.7], [-6.69, 5.94, 27.03], [-1.04, 9.59, 26.67], [-5.53, 6.83, 25.91], [-2.13, 6.54, 44.5], [-1.21, 8.99, 43.27], [-3.55, 6.21, 43.42], [2.69, 5.46, 43.33], [-2.79, 6.63, 41.81], [0.41, 7.14, 41.64], [-4.43, 8.46, 40.18], [-0.65, 6.76, 40.2], [-0.52, 4.93, 40.23], [0.54, 7.08, 38.83], [-2.56, 6.53, 38.35], [-1.37, 9.09, 37.0], [-3.78, 6.36, 37.0], [2.28, 5.62, 37.0], [-2.57, 6.54, 35.65], [0.54, 7.07, 35.17], [-4.47, 8.54, 33.82], [-0.67, 6.9, 33.82], [-0.82, 5.08, 33.82], [0.54, 7.08, 32.47], [-2.56, 6.53, 31.99], [-1.33, 9.06, 30.75], [-3.76, 6.24, 30.64], [2.5, 5.48, 30.6], [-2.65, 6.61, 29.21], [0.22, 7.32, 28.89], [-4.04, 8.51, 27.64], [-0.69, 6.84, 27.39], [-0.5, 5.03, 27.42], [0.61, 7.29, 26.16], [-1.09, 2.22, 44.5], [-0.17, 4.67, 43.27], [-2.51, 1.89, 43.42], [-11.78, 11.94, 43.33], [-1.76, 2.31, 41.81], [1.45, 2.82, 41.64], [-3.39, 4.14, 40.18], [0.39, 2.44, 40.2], [0.51, 0.61, 40.23], [1.57, 2.76, 38.83], [-1.53, 2.21, 38.35], [-0.34, 4.76, 37.0], [-2.74, 2.04, 37.0], [-12.2, 12.1, 37.0], [-1.53, 2.22, 35.65], [1.57, 2.75, 35.17], [-3.44, 4.22, 33.82], [0.36, 2.58, 33.82], [0.21, 0.76, 33.82], [1.57, 2.76, 32.47], [-1.53, 2.21, 31.99], [-0.33, 4.71, 30.72], [2.4, 7.31, 30.68], [-11.93, 11.94, 30.55], [-1.73, 2.28, 29.19], [1.26, 2.88, 28.95], [-3.36, 4.17, 27.65], [0.21, 2.32, 27.57], [0.4, 0.52, 27.71], [1.4, 2.68, 26.2], [-10.4, 14.11, 44.5], [-14.65, 11.15, 43.27], [-11.82, 13.77, 43.42], [-10.75, 7.62, 43.33], [-11.07, 14.19, 41.81], [-13.03, 9.3, 41.64], [2.81, 5.22, 40.18], [-8.92, 14.33, 40.2], [-8.8, 12.49, 40.23], [-12.91, 9.24, 38.83], [-10.83, 14.1, 38.35], [-14.81, 11.25, 37.0], [-12.05, 13.93, 37.0], [-11.16, 7.78, 37.0], [-10.84, 14.1, 35.65], [-12.9, 9.23, 35.17], [2.77, 5.3, 33.82], [-8.95, 14.47, 33.82], [-9.1, 12.65, 33.82], [-12.91, 9.24, 32.47], [-10.83, 14.1, 31.99], [-14.81, 11.14, 30.74], [-12.06, 13.78, 30.66], [-10.74, 7.65, 30.53], [-11.03, 14.21, 29.21], [-7.87, 13.71, 28.39], [2.69, 5.12, 27.58], [-8.21, 14.54, 26.8], [-9.69, 13.6, 26.23], [-6.84, 13.76, 25.83], [-9.36, 9.79, 44.5], [-8.44, 12.23, 43.27], [-10.78, 9.45, 43.42], [-4.55, 8.7, 43.33], [-10.03, 9.87, 41.81], [-6.83, 10.38, 41.64], [-11.67, 11.7, 40.18], [-7.89, 10.0, 40.2], [-7.76, 8.17, 40.23], [-6.7, 10.32, 38.83], [-9.8, 9.77, 38.35], [-8.61, 12.33, 37.0], [-11.01, 9.6, 37.0], [-4.96, 8.86, 37.0], [-9.8, 9.78, 35.65], [-6.7, 10.31, 35.17], [-11.71, 11.79, 33.82], [-7.91, 10.14, 33.82], [-8.06, 8.32, 33.82], [-6.7, 10.32, 32.47], [-9.8, 9.77, 31.99], [-8.54, 12.24, 30.74], [-10.97, 9.48, 30.6], [-4.64, 8.68, 30.6], [-9.98, 9.96, 29.12], [-6.84, 10.34, 28.91], [-11.54, 12.07, 27.51], [-7.56, 10.08, 27.26], [-7.87, 8.28, 27.28], [-6.01, 10.11, 26.29]], "relaxed_positions_A": [[-7.55, 11.45, 6.99], [-10.99, 7.9, 6.7], [-12.1, 9.24, 8.0], [-9.63, 12.3, 8.15], [-8.55, 13.82, 9.25], [-10.33, 15.65, 9.59], [-7.75, 12.96, 11.49], [-5.96, 11.12, 11.82], [-12.15, 9.58, 12.95], [-9.57, 12.03, 13.07], [-13.72, 10.49, 14.19], [-10.34, 14.05, 14.53], [-7.75, 11.35, 16.45], [-11.13, 7.79, 16.78], [-12.15, 9.33, 17.91], [-9.57, 12.28, 18.03], [-8.55, 13.82, 19.15], [-10.34, 15.67, 19.49], [-7.78, 12.84, 21.37], [-6.05, 10.96, 21.81], [-12.31, 9.67, 22.63], [-9.58, 11.97, 23.04], [-13.57, 10.7, 24.1], [-10.19, 14.2, 24.07], [-2.38, 6.05, 6.99], [-0.65, 7.9, 6.7], [-1.76, 9.24, 8.0], [-4.46, 6.9, 8.15], [-3.38, 8.42, 9.25], [-5.16, 10.25, 9.59], [-2.58, 7.56, 11.49], [-0.79, 5.72, 11.82], [-1.81, 9.58, 12.95], [-4.4, 6.63, 13.07], [-3.38, 10.49, 14.19], [-5.17, 8.64, 14.53], [-2.58, 5.94, 16.45], [-0.79, 7.79, 16.78], [-1.81, 9.33, 17.91], [-4.4, 6.88, 18.03], [-3.38, 8.42, 19.15], [-5.17, 10.26, 19.49], [-2.58, 7.57, 21.42], [-0.76, 5.75, 21.73], [-1.9, 9.54, 23.02], [-4.39, 6.57, 22.93], [-3.39, 10.49, 24.36], [-5.21, 8.58, 24.27], [-7.55, 6.05, 6.99], [-5.82, 7.9, 6.7], [-6.93, 9.24, 8.0], [-9.63, 6.9, 8.15], [-8.55, 8.42, 9.25], [-10.33, 10.25, 9.59], [-7.75, 7.56, 11.49], [-5.96, 5.72, 11.82], [-6.98, 9.58, 12.95], [-4.4, 12.03, 13.07], [-8.55, 10.49, 14.19], [-10.34, 8.64, 14.53], [-7.75, 5.94, 16.45], [-5.96, 7.79, 16.78], [-6.98, 9.33, 17.91], [-9.57, 6.88, 18.03], [-8.55, 8.42, 19.15], [-10.34, 10.26, 19.49], [-7.86, 7.43, 21.43], [-6.03, 5.62, 21.79], [-7.18, 9.47, 22.92], [-4.48, 11.89, 23.08], [-8.67, 10.43, 24.25], [-10.54, 8.63, 24.11], [-12.72, 11.45, 6.99], [-10.99, 13.3, 6.7], [3.41, 3.84, 8.0], [0.71, 1.5, 8.15], [1.79, 3.02, 9.25], [0.01, 4.85, 9.59], [-12.92, 12.96, 11.49], [-11.13, 11.12, 11.82], [3.36, 4.18, 12.95], [0.77, 1.23, 13.07], [1.79, 5.08, 14.19], [0.0, 3.24, 14.53], [-12.92, 11.35, 16.45], [-11.13, 13.19, 16.78], [3.36, 3.93, 17.91], [0.77, 1.48, 18.03], [1.79, 3.02, 19.15], [0.0, 4.86, 19.49], [-12.87, 13.08, 21.4], [-11.13, 11.2, 21.67], [3.35, 4.36, 22.81], [0.82, 1.34, 22.97], [2.02, 5.45, 24.18], [0.36, 3.52, 24.2], [2.79, 6.05, 6.99], [-0.65, 2.5, 6.7], [-1.76, 3.84, 8.0], [0.71, 6.9, 8.15], [-3.38, 3.02, 9.25], [-5.16, 4.85, 9.59], [-2.58, 2.16, 11.49], [4.38, 5.72, 11.82], [-1.81, 4.18, 12.95], [0.77, 6.63, 13.07], [-3.38, 5.08, 14.19], [0.0, 8.64, 14.53], [2.59, 5.94, 16.45], [-0.79, 2.38, 16.78], [-1.81, 3.93, 17.91], [0.77, 6.88, 18.03], [-3.38, 3.02, 19.15], [-5.17, 4.86, 19.49], [-2.49, 2.3, 21.41], [4.45, 5.85, 21.68], [-1.78, 4.26, 22.97], [0.85, 6.73, 22.88], [-3.25, 5.3, 24.28], [0.19, 8.76, 24.27], [-3.5, 11.14, 44.5], [-7.75, 8.18, 43.28], [-4.92, 10.81, 43.43], [-3.85, 4.65, 43.34], [-4.17, 11.23, 41.82], [-6.13, 6.34, 41.65], [-5.8, 13.06, 40.18], [-7.19, 5.96, 40.2], [-1.9, 9.53, 40.23], [-6.01, 6.27, 38.84], [-3.94, 11.13, 38.36], [-7.92, 8.28, 37.01], [-5.15, 10.96, 37.01], [-4.27, 4.82, 37.01], [-3.94, 11.13, 35.66], [-6.01, 6.27, 35.17], [-11.02, 7.74, 33.83], [-7.22, 6.1, 33.83], [-2.2, 9.68, 33.82], [-6.01, 6.27, 32.48], [-3.94, 11.13, 31.99], [-7.77, 8.22, 30.55], [-5.05, 10.79, 30.6], [-3.93, 4.68, 30.59], [-3.85, 11.11, 29.28], [-6.05, 6.5, 28.72], [-10.33, 7.6, 27.7], [-6.87, 6.16, 27.12], [-1.4, 9.76, 27.1], [-5.56, 6.8, 26.04], [-2.47, 6.82, 44.5], [-1.55, 9.27, 43.28], [-3.89, 6.48, 43.43], [2.35, 5.73, 43.34], [-3.14, 6.9, 41.82], [0.07, 7.42, 41.65], [-4.77, 8.74, 40.18], [-0.99, 7.04, 40.2], [-0.87, 5.2, 40.23], [0.19, 7.35, 38.84], [-2.9, 6.81, 38.36], [-1.71, 9.36, 37.01], [-4.12, 6.64, 37.01], [1.94, 5.9, 37.01], [-2.91, 6.81, 35.66], [0.2, 7.35, 35.17], [-4.81, 8.82, 33.83], [-1.02, 7.18, 33.83], [-1.17, 5.36, 33.82], [0.19, 7.35, 32.48], [-2.9, 6.81, 31.99], [-1.62, 9.36, 30.62], [-4.05, 6.5, 30.62], [2.24, 5.76, 30.61], [-2.92, 6.88, 29.24], [-0.03, 7.52, 28.93], [-4.27, 8.8, 27.61], [-0.85, 7.06, 27.39], [-0.68, 5.26, 27.49], [0.49, 7.49, 26.25], [-1.43, 2.5, 44.5], [-0.51, 4.94, 43.28], [-2.85, 2.16, 43.43], [-12.13, 12.22, 43.34], [-2.1, 2.58, 41.82], [1.1, 3.09, 41.65], [-3.74, 4.42, 40.18], [0.04, 2.71, 40.2], [0.17, 0.88, 40.23], [1.23, 3.03, 38.84], [-1.87, 2.48, 38.36], [-0.68, 5.04, 37.01], [-3.08, 2.31, 37.01], [-12.54, 12.38, 37.01], [-1.87, 2.49, 35.66], [1.23, 3.02, 35.17], [-3.78, 4.5, 33.83], [0.02, 2.85, 33.83], [-0.13, 1.03, 33.82], [1.23, 3.03, 32.48], [-1.87, 2.48, 31.99], [-0.62, 4.98, 30.65], [2.12, 7.57, 30.65], [-12.22, 12.2, 30.6], [-2.0, 2.55, 29.21], [0.98, 3.08, 29.0], [-3.61, 4.46, 27.59], [0.04, 2.54, 27.55], [0.18, 0.74, 27.74], [1.32, 2.85, 26.3], [-10.74, 14.38, 44.5], [-14.99, 11.43, 43.28], [-12.16, 14.05, 43.43], [-11.09, 7.89, 43.34], [-11.41, 14.47, 41.82], [-13.37, 9.58, 41.65], [2.47, 5.5, 40.18], [-9.26, 14.6, 40.2], [-9.14, 12.77, 40.23], [-13.25, 9.51, 38.84], [-11.18, 14.37, 38.36], [-15.15, 11.52, 37.01], [-12.39, 14.2, 37.01], [-11.51, 8.06, 37.01], [-11.18, 14.38, 35.66], [-13.24, 9.51, 35.17], [2.42, 5.58, 33.83], [-9.29, 14.74, 33.83], [-9.44, 12.92, 33.82], [-13.25, 9.51, 32.48], [-11.18, 14.37, 31.99], [-15.09, 11.36, 30.68], [-12.35, 14.02, 30.65], [-11.0, 7.92, 30.55], [-11.29, 14.42, 29.24], [-7.98, 14.16, 28.52], [2.51, 5.34, 27.54], [-8.34, 14.79, 26.85], [-9.78, 13.78, 26.38], [-7.01, 13.91, 25.97], [-9.71, 10.06, 44.5], [-8.79, 12.51, 43.28], [-11.13, 9.73, 43.43], [-4.89, 8.97, 43.34], [-10.37, 10.15, 41.82], [-7.17, 10.66, 41.65], [-12.01, 11.98, 40.18], [-8.23, 10.28, 40.2], [-8.1, 8.45, 40.23], [-7.04, 10.59, 38.84], [-10.14, 10.05, 38.36], [-8.95, 12.6, 37.01], [-11.36, 9.88, 37.01], [-5.3, 9.14, 37.01], [-10.15, 10.05, 35.66], [-7.04, 10.59, 35.17], [-12.05, 12.06, 33.83], [-8.25, 10.42, 33.83], [-8.4, 8.6, 33.82], [-7.04, 10.59, 32.48], [-10.14, 10.05, 31.99], [-8.79, 12.47, 30.62], [-11.25, 9.72, 30.59], [-4.93, 8.97, 30.62], [-10.21, 10.22, 29.19], [-7.0, 10.68, 28.86], [-11.72, 12.3, 27.44], [-7.62, 10.5, 27.13], [-7.89, 8.7, 27.15], [-6.02, 10.59, 26.31]], "largest_force_eV_per_A": 0.05}, "notes_on_the_results": {"warnings": ["The joined cell has rearranged, moving an atom of O in RbIO₃ by 1.5 Å, and another search could end elsewhere.", "In the joined cell, through much of the slab of RbIO₃, some distances between neighbours have changed by about 0.3 Å beyond any strain, so it may no longer have the structure that is named."]}, "run_times": ["structure search with the learned potential PET-MAD and D3 (270 atoms): 1,067 s on 16 vCPUs (AMD EPYC).", "r²SCAN+rVV10 potentials and edges of a bulk crystal in our DFT code, 2 runs (5 to 12 atoms): 5 to 7 s each on 16 vCPUs (AMD EPYC).", "HSE06 band edges of a bulk crystal in our DFT code, 2 runs (5 to 12 atoms): 7 to 13 s each on 16 vCPUs (AMD EPYC).", "r²SCAN+rVV10 relaxation of a slab in our DFT code, 4 runs (120 to 270 atoms): 91 to 3,363 s each on 16 vCPUs (AMD EPYC, Intel Xeon).", "r²SCAN+rVV10 single point of a slab in our DFT code (270 atoms): 245 s on 60 vCPUs (Intel Xeon).", "r²SCAN+rVV10 single point of a slab in our DFT code, 2 runs (120 to 150 atoms): 81 to 233 s each on 16 vCPUs (AMD EPYC, Intel Xeon)."]}